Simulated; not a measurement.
{"property": "segregation of a dopant, solute or vacancy to a planar fault", "host": "GaP", "host_structure": "zinc-blende", "fault": "intrinsic stacking fault on (1 1 1)", "guest": "interstitial Cu, at a charge of +1", "series": ["Interstitials at the intrinsic stacking fault on (1 1 1) in zinc-blende GaP"], "definition": "A segregation energy is that of the cell with the guest at a site, less that with it at the reference, 11.5 Å from the fault's middle. A negative one means that the fault binds the guest. The cell has a uniform background of opposite charge, and no free carriers. The record is for this charge alone, which needn't be the stable one. The fault is polar: in r²SCAN an electron's potential energy steps by −0.003 eV across it, as the height rises towards the cation face. So a positive guest lies 0.003 eV higher anywhere above the fault, until free carriers screen the step. Its energies are shifted to count from the crystal on the other side, with the repeated cell's own field taken out. Every method takes r²SCAN's step, so they agree more than they otherwise would. ", "method": "r²SCAN in VASP 6.6.1, with plane waves and PAW, in a fixed periodic cell of 192 sites, in which the faults lie 25 Å apart and the guest 13.4 Å from its images. The learned potential PET-MAD, which knows no charge, relaxed 31 starts, in the empty spheres and bonds near the fault and far from it. r²SCAN relaxed every atom from 20 starts, among them the potential's lowest forms, shaken and without symmetry. It took the PAW files P, Ga and Cu, and our own optimiser moved the atoms. Any Bader charges are critic2's, on VASP's grid, and any moments are within the PAW spheres. The plane waves had a cutoff of 370 eV, with Gaussian smearing of 0.01 eV, and energies are taken to zero width. The k-mesh was 2×2×1, shifted off Γ. Each final structure was run with and without spin, unless it had closed shells and a gap of over 0.4 eV, and the lower state kept. HSE06 and PBEsol repeated the main sites as single points on r²SCAN's structures, at 370 and 370 eV. The structures were scaled by 1.001 for PBEsol, which brings the pure host to that functional's own volume. HSE06 began from r²SCAN's spin, at the one k-point (¼, ¼, ¼) and with a coarser grid for the orbitals, and its energies add r²SCAN's change from those to its own mesh and grid. There is no spin–orbit coupling, and no vibration or temperature. Neighbours are listed out to 2.89 Å, or to 1.22 times the nearest one's distance if that is more. The clean fault's and the perfect crystal's values are from smaller cells, with their own meshes and cutoffs. VASP's warning BRMIX is harmless where it comes from starting a charged cell with neutral atoms' densities.", "known_errors": "No segregation energy has been checked against a measurement. Wider or longer cells moved ten guests' energies by 0.003 eV (3%) on average, and at most by 0.019. A search with about three times the starts, and harder shakes, changed one of 32 cases drawn at random by over 0.01 eV: an interstitial H, by 0.08. None of those guests had a lone pair. Any checks and tests that are quoted were made in another program, our DFT code, on like cells. On 33 cases in semiconductors, the two programs' segregation energies differed on average by 0.005 eV (2%) in r²SCAN and 0.004 (2%) in HSE06, and at most by 0.04 of 1.5 eV.", "segregation_energy_on_the_lowest_site_found_in_the_fault's_own_layers_eV": {"r2SCAN": 0.026, "HSE06": 0.112, "PBEsol": 0.086}, "agreement": "The methods agree on the sign. They span 0.086, or 115% of their mean size.", "lowest_site_near_the_fault": {"height_ang": -4.37, "segregation_energy_eV": {"r2SCAN": -0.014, "HSE06": -0.013, "PBEsol": -0.015}}, "sites": [{"height_ang": -0.32, "segregation_energy_eV": {"r2SCAN": 0.026, "HSE06": 0.112, "PBEsol": 0.086}, "r2SCAN": {"neighbours_ang": "3 P at 2.287, 3 Ga at 2.482", "bader_charge_e": 0.2, "gap_on_a_mesh_that_misses_the_band_edges_eV": 1.79}}, {"height_ang": -1.56, "segregation_energy_eV": {"r2SCAN": 0.149}, "r2SCAN": {"neighbours_ang": "1 P at 2.272, 2 P at 2.308, 1 Ga at 2.375, 2 Ga at 2.450", "bader_charge_e": 0.2, "gap_on_a_mesh_that_misses_the_band_edges_eV": 1.85}}, {"height_ang": 2.81, "segregation_energy_eV": {"r2SCAN": 0.062}, "r2SCAN": {"neighbours_ang": "3 P at 2.286, 3 Ga at 2.490", "bader_charge_e": 0.2, "gap_on_a_mesh_that_misses_the_band_edges_eV": 1.78}}, {"height_ang": -4.37, "segregation_energy_eV": {"r2SCAN": -0.014, "HSE06": -0.013, "PBEsol": -0.015}, "r2SCAN": {"neighbours_ang": "1 P at 2.389, 2 P at 2.397, 1 P at 2.403, 1 Ga at 2.783, 1 Ga at 2.788, 1 Ga at 2.794, 1 Ga at 2.802, 2 Ga at 2.810", "bader_charge_e": 0.3, "gap_on_a_mesh_that_misses_the_band_edges_eV": 1.87}}, {"height_ang": 5.14, "segregation_energy_eV": {"r2SCAN": -0.007}, "r2SCAN": {"neighbours_ang": "2 P at 2.395, 2 P at 2.399, 3 Ga at 2.794, 3 Ga at 2.799", "bader_charge_e": 0.3, "gap_on_a_mesh_that_misses_the_band_edges_eV": 1.84}}, {"height_ang": -10.67, "segregation_energy_eV": {"r2SCAN": 0.001}, "r2SCAN": {"neighbours_ang": "3 P at 2.394, 1 P at 2.405, 3 Ga at 2.789, 3 Ga at 2.803", "bader_charge_e": 0.3, "gap_on_a_mesh_that_misses_the_band_edges_eV": 1.82}}, {"height_ang": 11.46, "role": "the reference", "stands_at_eV": 0.003, "r2SCAN": {"neighbours_ang": "2 P at 2.391, 1 P at 2.400, 1 P at 2.406, 1 Ga at 2.784, 2 Ga at 2.792, 2 Ga at 2.800, 1 Ga at 2.808", "bader_charge_e": 0.3, "gap_on_a_mesh_that_misses_the_band_edges_eV": 1.83}}], "clean_fault_r2SCAN": {"energy_mJ_per_m2": 45.1, "expansion_along_the_normal_ang": 0.031, "volume_for_each_site_ang3": 20.44}, "perfect_crystal_r2SCAN": {"space_group": "F-43m (216)", "unstrained_cell_to_which_the_indices_refer": {"a_ang": 5.466, "b_ang": 5.466, "c_ang": 5.466, "alpha": 90.0, "beta": 90.0, "gamma": 90.0}, "bulk_modulus_at_fixed_shape_and_sites_GPa": 91, "unstrained_gap_on_its_own_denser_mesh_eV": 1.9}, "structures_r2SCAN": {"about": "The atoms are those nearest the guest, in Å from it, with z along the fault's normal.", "cell_ang": [[11.596, -6.695, 0.0], [0.0, 13.39, 0.0], [0.0, 0.0, 25.28]], "at_a_height_of_-0.32_ang": ["Cu 0.000 0.000 0.000", "P -1.979 1.139 -0.101", "P 1.980 1.139 -0.101", "P 0.001 -2.287 -0.100", "Ga 0.000 2.359 0.764", "Ga -2.045 -1.184 0.763", "Ga 2.045 -1.184 0.763", "Ga -1.947 1.121 -2.499", "Ga 1.949 1.121 -2.498", "Ga 0.001 -2.256 -2.498", "P 0.000 2.242 3.116", "P -1.945 -1.126 3.115", "P 1.945 -1.127 3.115", "P 0.001 2.228 -3.262", "P -1.932 -1.120 -3.262", "P 1.933 -1.120 -3.262"], "at_the_reference": ["Cu 0.000 0.000 0.000", "P -0.013 2.255 0.795", "P 1.947 -1.139 0.796", "P -0.014 -0.007 -2.400", "P -1.967 -1.135 0.795", "Ga 1.964 1.134 1.614", "Ga 1.964 -1.148 -1.618", "Ga -0.013 2.276 -1.619", "Ga -0.011 -2.287 1.615", "Ga -1.987 1.135 1.615", "Ga -1.989 -1.147 -1.617"]}, "run_times": ["r²SCAN relaxation of the perfect crystal, in VASP (2 atoms): 101 s on 16 vCPUs (AMD EPYC).", "r²SCAN relaxation of a fault, with single points of it and of the perfect crystal, in VASP, 2 runs (16 to 28 atoms): 379 to 705 s each on 32 vCPUs (AMD EPYC).", "a search of a guest's sites and forms on the learned potential PET-MAD (192 atoms): 159 s on 16 vCPUs (Intel Xeon).", "r²SCAN runs of the wide cell without a guest, in VASP, 2 runs (192 atoms): 445 to 2,044 s each on 32 vCPUs (AMD EPYC).", "r²SCAN relaxation and single point of a guest at one site, in VASP, 20 runs (193 atoms): 1,889 to 9,985 s each on 32 vCPUs (AMD EPYC, Intel Xeon).", "HSE06 single points on r²SCAN's structures, in VASP, 3 runs (193 atoms): 3,194 to 3,475 s each on 32 vCPUs (AMD EPYC, Intel Xeon).", "PBEsol search for the perfect crystal's volume, in VASP (2 atoms): 11 s on 16 vCPUs (AMD EPYC).", "PBEsol single points on r²SCAN's structures, in VASP, 3 runs (193 atoms): 348 to 647 s each on 32 vCPUs (AMD EPYC)."]}